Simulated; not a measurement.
{"material": "P4₂/nmc ZrO₂(101) on P-3m1 Ge₂Sb₂Te₅(0001)", "family": "junctions of semiconductors and insulators", "design": {"substrate": "Ge2Sb2Te5", "film": "ZrO2 P4_2/nmc", "fit": 1}, "method": "One abrupt interface between two stoichiometric slabs in vacuum, at 0 K, with the film strained to the substrate. Indices are on the axes of each space group's standard setting. Each crystal was relaxed beforehand in r²SCAN+rVV10 in VASP. The learned potential PET-MAD ranked its faces and endings, and with D3 chose the arrangement, and but for magnetic metals and some other magnets set the film's thinning and inner displacements and each slab's far face, which DFT holds as they are. r²SCAN+rVV10 in our DFT code (PAW, 480 eV, dipole correction) relaxed up to 6 Å on each side of the interface, and the same atoms of each slab alone, for up to three pairs of endings. The values are those of the pair with the highest work of separation less the cost of its two cuts, which is the potential's less what the bare slabs gain in DFT. Band edges are those of the unstrained bulk crystals in HSE06, plus any spin–orbit shift from r²SCAN in VASP, lined up by the atoms' potentials in each slab's middle, and followed to the interface along any field there.", "check_against_measurements": {"summary": "The valence offsets were compared with published measurements on 103 pairs, whatever face was measured, and the conduction offsets on 40, many of them derived from measured gaps. They were 0.91 and 0.93 eV off (root mean square). Half of the valence offsets were within 0.38 eV, but 19 missed by over 1 eV, and the worst by 3.9 eV. Sorted afterwards, those with a face that is said to be made neutral by a partly filled plane, or with a warning of a field, did no better than predicting no change, and those with a gap of over 6 eV were about 1.2 eV off. The work and the dipole are unchecked. About a fifth of the library was added after this comparison: most of its magnets, ordered alloys and semimetals, every crystal of over 24 atoms, and those with Pr, Nd or a noble gas.", "properties": {"valence offset": {"bar": "missed, with a mean error in a change of 0.92 eV, against a bar of 0.35 and 1.76 for predicting no change", "least_change_taken_as_resolved": "0.95 eV"}, "conduction offset": {"bar": "missed, with a mean error in a change of 0.70 eV, against a bar of 0.35 and 1.42 for predicting no change", "least_change_taken_as_resolved": "0.95 eV"}}}, "warnings": ["Spin–orbit coupling may close or invert Ge₂Sb₂Te₅'s gap, which these edges don't allow for, so they may be out by a few tenths of an eV.", "Ge₂Sb₂Te₅ is a small ordered cell, which stands for a crystal whose mixed atoms are usually disordered. Its gap and band edges may differ from a random one's by a few tenths of an eV.", "Nothing tests how far the two crystals would react in time, or whether this interface could be grown. Other faces, endings or oxygen contents can give very different values."], "caution": "Some of these results are doubtful; see the notes after them.", "substrate": {"formula": "Ge2Sb2Te5", "space_group": "P-3m1", "lattice_lengths_A": [4.243, 4.243, 17.33], "face": "(0001)", "cells_in_the_ending": 1, "outer_planes_before_relaxing": "Te, Sb at 1.7 Å", "on_the_relaxed_bare_face": "each element's outermost atom lies at a depth of 0.0 Å for Te, 1.7 Å for Sb and 5.4 Å for Ge", "hse06_gap_eV": 0.33, "r2scan_rvv10_gap_without_spin_orbit_coupling_eV": 0.37, "spin_orbit_coupling_included": true, "bare_ionisation_energy_eV": 4.66, "bare_electron_affinity_eV": 4.33}, "film": {"formula": "ZrO2", "space_group": "P4_2/nmc", "lattice_lengths_A": [3.596, 3.596, 5.201], "face": "(101)", "cells_in_the_ending": 1, "outer_planes_before_relaxing": "O₂, Zr₂ at 0.9 Å, O₂ at 1.6 Å, O₂ at 3.1 Å", "on_the_relaxed_bare_face": "each element's outermost atom lies at a depth of 0.0 Å for O and 0.9 Å for Zr", "note": "The lattice lengths are the unstrained crystal's, and the bare levels the strained film's.", "hse06_gap_eV": 5.69, "r2scan_rvv10_gap_without_spin_orbit_coupling_eV": 4.58, "spin_orbit_coupling_included": true, "bare_ionisation_energy_eV": 8.17, "bare_electron_affinity_eV": 2.48}, "fit": "2 cells of ZrO₂(101) on 3 of Ge₂Sb₂Te₅(0001), with [1-1-1] along [1-100], in 46.8 Å² and 138 atoms; the film is strained by +2.2% and +0.7% in the plane and −1.2% along its normal", "values": {"valence_offset_eV": -3.39, "conduction_offset_eV": 1.97, "work_of_separation_J_per_m2": 0.36, "shortest_distance_across_A": 2.99, "interface_dipole_eV": 0.12, "alignment": "straddling (type I), with the lower conduction edge in Ge₂Sb₂Te₅ and the higher valence edge in Ge₂Sb₂Te₅"}, "standard_errors": {}, "definitions": {"valence_offset_eV": "The film's valence edge less the substrate's.", "conduction_offset_eV": "The film's conduction edge less the substrate's.", "work_of_separation_J_per_m2": "The energy to part the interface into two relaxed slabs, with the film still strained.", "shortest_distance_across_A": "The shortest distance between an atom of the substrate and one of the film.", "interface_dipole_eV": "How far joining raises the film's levels against the substrate's, from where a common vacuum level puts them."}, "search": ["the learned potential PET-MAD, with D3's dispersion, relaxed 32 placings, and has a work of separation of 0.36 J/m² for this one", "Ge₂Sb₂Te₅ ends, before relaxing and in one cell of its face, in Te, Sb at 1.7 Å", "ZrO₂ ends, before relaxing and in one cell of its face, in O₂, Zr₂ at 0.9 Å, O₂ at 1.6 Å, O₂ at 3.1 Å"], "other_endings": [], "bonding": "shortest distance across 2.99 Å (O–Te, the film's atom first); contacts within 1.17 times their covalent radii and 0.7 Å of both atoms' shortest: Zr–Te 2.1 per nm² at 3.54 Å", "structure": {"cell_A": [[0.0, 7.35, 0.0], [-6.365, -3.675, 0.0], [0.0, 0.0, 67.2]], "symbols": "Te Sb Te Ge Te Ge Te Sb Te Te Sb Te Ge Te Ge Te Sb Te Te Sb Te Ge Te Ge Te Sb Te Te Sb Te Ge Te Ge Te Sb Te Te Sb Te Ge Te Ge Te Sb Te Te Sb Te Ge Te Ge Te Sb Te O O Zr Zr O O O O Zr Zr O O O O Zr Zr O O O O Zr Zr O O O O Zr Zr O O O O Zr Zr O O O O Zr Zr O O O O Zr Zr O O O O Zr Zr O O O O Zr Zr O O O O Zr Zr O O O O Zr Zr O O O O Zr Zr O O O O Zr Zr O O", "substrate_atoms": 54, "positions_from_the_learned_potential_A": [[-2.12, 1.23, 6.93], [-4.24, 0.0, 8.63], [-4.24, 2.45, 10.65], [-2.12, 1.22, 12.31], [-4.24, -0.0, 14.03], [-4.24, 2.45, 15.75], [-2.12, 1.22, 17.41], [-4.24, -0.0, 19.44], [-4.24, 2.45, 21.14], [-2.12, 1.22, 24.25], [-4.24, -0.0, 25.95], [-4.24, 2.45, 27.98], [-2.12, 1.22, 29.64], [-4.24, -0.0, 31.36], [-4.24, 2.45, 33.08], [-2.15, 1.23, 34.72], [-4.24, -0.01, 36.74], [-4.3, 2.53, 38.48], [-4.24, -2.45, 6.93], [-6.36, -3.67, 8.63], [-6.36, -1.22, 10.65], [-4.24, -2.45, 12.31], [0.0, 0.0, 14.03], [0.0, 2.45, 15.75], [-4.24, -2.45, 17.41], [0.0, 0.0, 19.44], [0.0, 2.45, 21.14], [-4.24, -2.45, 24.25], [0.0, 0.0, 25.95], [0.0, 2.45, 27.98], [-4.24, -2.45, 29.64], [0.0, 0.0, 31.36], [0.0, 2.45, 33.08], [-4.24, -2.39, 34.72], [-0.01, 7.3, 36.77], [-0.06, 2.39, 38.38], [-6.36, 1.23, 6.93], [-2.12, 3.68, 8.63], [-2.12, -1.22, 10.65], [-6.36, 1.22, 12.31], [-2.12, 3.67, 14.03], [-2.12, 6.12, 15.75], [-6.36, 1.22, 17.41], [-2.12, 3.67, 19.44], [-2.12, 6.12, 21.14], [-6.36, 1.22, 24.25], [-2.12, 3.67, 25.95], [-2.12, 6.12, 27.98], [-6.36, 1.22, 29.64], [-2.12, 3.67, 31.36], [-2.12, 6.12, 33.08], [-6.35, 1.18, 34.74], [-2.13, 3.67, 36.76], [-2.02, 6.1, 38.47], [-2.04, -0.63, 60.27], [-1.96, 3.54, 59.96], [-0.67, 1.66, 59.27], [-4.06, 3.45, 59.41], [-2.74, 1.39, 58.73], [-3.27, 5.38, 58.45], [-4.07, 3.17, 57.37], [-0.91, 1.87, 57.04], [-2.95, 5.35, 56.42], [-2.91, 1.7, 56.49], [-1.81, -0.37, 55.89], [-2.16, 3.65, 55.57], [-2.93, 1.49, 54.43], [-3.17, -1.76, 54.12], [-1.99, 3.54, 53.52], [-1.99, -0.13, 53.56], [-4.0, 3.35, 52.98], [-1.05, 1.93, 52.65], [-1.9, -0.29, 51.5], [-2.14, 3.8, 51.2], [-0.96, 1.76, 50.59], [-4.15, 3.6, 50.64], [-2.97, 1.57, 50.05], [-0.02, 0.14, 49.73], [-4.06, 3.44, 48.58], [-1.11, 2.02, 48.27], [-3.12, 5.49, 47.67], [-3.12, 1.82, 47.72], [-1.95, -0.21, 47.13], [-2.18, 3.87, 46.81], [-3.06, 1.7, 45.66], [-0.09, 0.27, 45.32], [-2.04, 3.75, 44.73], [-2.09, 0.09, 44.78], [-4.09, 3.64, 44.21], [-1.43, 2.01, 43.77], [-2.24, -0.39, 42.77], [-2.29, 4.09, 42.39], [-1.06, 1.98, 41.79], [-4.31, 4.04, 41.93], [-2.93, 1.58, 41.13], [-0.15, 0.2, 41.18], [-5.22, -2.47, 60.27], [-5.14, 1.71, 59.96], [-3.85, -0.18, 59.27], [-0.88, 5.28, 59.41], [-5.92, -0.45, 58.73], [-0.09, 7.21, 58.45], [-0.89, 5.01, 57.37], [-4.09, 0.03, 57.04], [-6.14, 3.51, 56.42], [-6.09, -0.13, 56.49], [-4.99, -2.21, 55.89], [-5.34, 1.81, 55.57], [-6.11, -0.34, 54.43], [-6.35, -3.6, 54.12], [-5.17, 1.71, 53.52], [-5.17, -1.96, 53.56], [-0.82, 5.19, 52.98], [-4.24, 0.09, 52.65], [-5.08, -2.13, 51.5], [-5.32, 1.97, 51.2], [-4.14, -0.08, 50.59], [-0.96, 5.44, 50.64], [-6.16, -0.27, 50.05], [-3.21, -1.69, 49.73], [-0.87, 5.28, 48.58], [-4.29, 0.18, 48.27], [-6.3, 3.65, 47.67], [-6.3, -0.02, 47.72], [-5.13, -2.05, 47.13], [-5.36, 2.03, 46.81], [-6.35, -0.27, 45.65], [-3.18, -1.62, 45.37], [-5.14, 1.96, 44.76], [-5.18, -1.75, 44.89], [-0.78, 5.34, 44.13], [-4.36, 0.23, 44.0], [-5.34, -1.86, 42.87], [-5.19, 2.12, 42.47], [-4.18, 0.1, 41.89], [-0.82, 5.63, 42.01], [-6.32, 0.08, 41.32], [-3.89, -1.62, 40.82]], "relaxed_positions_A": [[-2.12, 1.23, 6.93], [-4.24, 0.0, 8.63], [-4.24, 2.45, 10.65], [-2.12, 1.22, 12.31], [-4.24, 0.0, 14.03], [-4.24, 2.45, 15.75], [-2.12, 1.22, 17.41], [-4.24, 0.0, 19.44], [-4.24, 2.45, 21.14], [-2.12, 1.22, 24.25], [-4.24, 0.0, 25.95], [-4.24, 2.45, 27.98], [-2.12, 1.22, 29.64], [-4.24, 0.0, 31.36], [-4.24, 2.45, 33.08], [-2.16, 1.23, 34.74], [-4.24, -0.01, 36.71], [-4.29, 2.51, 38.49], [-4.24, -2.45, 6.93], [-6.36, -3.67, 8.63], [-6.36, -1.22, 10.65], [-4.24, -2.45, 12.31], [0.0, 0.0, 14.03], [0.0, 2.45, 15.75], [-4.24, -2.45, 17.41], [0.0, 0.0, 19.44], [0.0, 2.45, 21.14], [-4.24, -2.45, 24.25], [0.0, 0.0, 25.95], [0.0, 2.45, 27.98], [-4.24, -2.45, 29.64], [0.0, 0.0, 31.36], [0.0, 2.45, 33.08], [-4.23, -2.41, 34.73], [-0.01, 7.31, 36.81], [-0.04, 2.4, 38.43], [-6.36, 1.23, 6.93], [-2.12, 3.68, 8.63], [-2.12, -1.22, 10.65], [-6.36, 1.22, 12.31], [-2.12, 3.67, 14.03], [-2.12, 6.12, 15.75], [-6.36, 1.22, 17.41], [-2.12, 3.67, 19.44], [-2.12, 6.12, 21.14], [-6.36, 1.22, 24.25], [-2.12, 3.67, 25.95], [-2.12, 6.12, 27.98], [-6.36, 1.22, 29.64], [-2.12, 3.67, 31.36], [-2.12, 6.12, 33.08], [-6.35, 1.19, 34.76], [-2.12, 3.67, 36.79], [-2.03, 6.1, 38.51], [-2.04, -0.63, 60.27], [-1.96, 3.54, 59.96], [-0.67, 1.66, 59.27], [-4.06, 3.45, 59.41], [-2.74, 1.39, 58.73], [-3.27, 5.37, 58.45], [-4.07, 3.17, 57.37], [-0.91, 1.87, 57.04], [-2.96, 5.35, 56.42], [-2.91, 1.7, 56.49], [-1.81, -0.37, 55.89], [-2.16, 3.65, 55.57], [-2.93, 1.49, 54.43], [-3.17, -1.76, 54.12], [-1.99, 3.54, 53.52], [-1.99, -0.13, 53.56], [-4.0, 3.35, 52.97], [-1.05, 1.92, 52.65], [-1.9, -0.29, 51.5], [-2.14, 3.8, 51.2], [-0.96, 1.76, 50.59], [-4.15, 3.6, 50.64], [-2.98, 1.57, 50.05], [-0.03, 0.14, 49.73], [-4.06, 3.44, 48.58], [-1.11, 2.02, 48.27], [-3.12, 5.49, 47.67], [-3.12, 1.82, 47.72], [-1.95, -0.21, 47.13], [-2.18, 3.87, 46.81], [-3.05, 1.7, 45.66], [-0.09, 0.27, 45.34], [-2.04, 3.74, 44.72], [-2.1, 0.08, 44.77], [-4.1, 3.64, 44.21], [-1.39, 2.0, 43.79], [-2.24, -0.4, 42.77], [-2.28, 4.08, 42.4], [-1.06, 1.99, 41.79], [-4.3, 4.02, 41.92], [-2.95, 1.61, 41.18], [-0.15, 0.21, 41.2], [-5.22, -2.47, 60.27], [-5.14, 1.71, 59.96], [-3.86, -0.18, 59.27], [-0.88, 5.28, 59.41], [-5.92, -0.45, 58.73], [-0.09, 7.21, 58.45], [-0.89, 5.01, 57.37], [-4.09, 0.03, 57.04], [-6.14, 3.51, 56.42], [-6.09, -0.13, 56.49], [-4.99, -2.21, 55.89], [-5.34, 1.81, 55.57], [-6.11, -0.35, 54.43], [-6.35, -3.6, 54.12], [-5.17, 1.7, 53.52], [-5.18, -1.96, 53.56], [-0.82, 5.19, 52.97], [-4.24, 0.09, 52.65], [-5.08, -2.13, 51.5], [-5.32, 1.97, 51.2], [-4.15, -0.08, 50.59], [-0.96, 5.44, 50.64], [-6.16, -0.27, 50.05], [-3.21, -1.7, 49.73], [-0.87, 5.28, 48.58], [-4.29, 0.18, 48.27], [-6.3, 3.65, 47.67], [-6.3, -0.02, 47.72], [-5.13, -2.05, 47.13], [-5.36, 2.03, 46.81], [-6.33, -0.25, 45.65], [-3.19, -1.62, 45.38], [-5.16, 1.95, 44.75], [-5.19, -1.76, 44.88], [-0.8, 5.36, 44.14], [-4.35, 0.23, 44.0], [-5.31, -1.85, 42.86], [-5.21, 2.12, 42.49], [-4.19, 0.08, 41.89], [-0.82, 5.63, 42.0], [-6.32, 0.08, 41.33], [-3.88, -1.64, 40.83]], "largest_force_eV_per_A": 0.014}, "notes_on_the_results": {"warnings": ["The slab of ZrO₂ carries a field, by which its levels are put 0.14 eV lower at the interface than in its middle. The values are less sure for that."]}, "run_times": ["structure search with the learned potential PET-MAD and D3 (138 atoms): 292 s on 16 vCPUs (AMD EPYC).", "r²SCAN+rVV10 potentials and edges of a bulk crystal in our DFT code, 2 runs (6 to 9 atoms): 4 to 9 s each on 16 vCPUs (AMD EPYC).", "HSE06 band edges of a bulk crystal in our DFT code, 2 runs (6 to 9 atoms): 6 to 17 s each on 16 vCPUs (AMD EPYC).", "r²SCAN+rVV10 relaxation of a slab in our DFT code, 3 runs (54 to 138 atoms): 51 to 1,736 s each on 16 vCPUs (AMD EPYC, Intel Xeon).", "r²SCAN+rVV10 single point of a slab in our DFT code, 3 runs (54 to 138 atoms): 50 to 414 s each on 16 vCPUs (AMD EPYC, Intel Xeon)."]}